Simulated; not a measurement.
{"formula": "Ra3Nb2S7", "space_group": "I4/mmm", "property": "Bader charges", "method": {"name": "r²SCAN+rVV10, with Bader's analysis of the density", "program": "our DFT code", "known_error": "In our tests on over 100 crystals, our DFT code's and VASP's mean charges of an element differed by 0.01 e in the median, and by about 0.3 e at most, in perchlorates, where our DFT code's match a calculation with all the electrons."}, "notes": ["Sites are numbered by element in the order of the structure's list, and are given only where an element's atoms differ by 0.05 e or more.", "A Bader charge is not an oxidation state: in a salt it's usually smaller, and in an alloy it also counts how the atoms share the space.", "Our own script averages the atoms' charges, and gives any maximum of the density on a bond between two like atoms of a non-metal or metalloid to those atoms.", "Electrons between the atoms, as in an electride, count as an atom's unless the density has a maximum there.", "The values leave out spin–orbit coupling.", "The remaining notes are on the crystal's structure and ground state.", "Nearly all the compounds of Ra from which the hull is built are copies of like elements' compounds, so a missing competing phase is likelier than usual."], "structure": {"cell": {"a": 4.86, "c": 25.89}, "sites": [["Ra", "2a", 0, 0, 0], ["Ra", "4e", 0, 0, 0.1832], ["Nb", "4e", 0, 0, 0.4056], ["S", "2b", 0, 0, 0.5], ["S", "4e", 0, 0, 0.3068], ["S", "8g", 0, 0.5, 0.0946]], "relaxed_in": "r²SCAN+rVV10", "starting_structure": "a guess, made by putting other elements into another crystal's structure, with its cell estimated from like compounds, by learned potentials and a fit to DFT's volumes"}, "values": {"mean_charges_e": {"Ra": 1.54, "Nb": 1.9, "S": -1.21}, "charges_of_unlike_sites_e": {"S1": -1.16, "S2": -1.31, "S3": -1.16}, "mean_basin_volumes_Å3": {"Ra": 29.7, "Nb": 12.3, "S": 27.4}}, "ground_state": {"method": "r²SCAN+rVV10", "program": "our DFT code", "energy_above_hull_meV_per_atom": 18, "magnetic_order": "none"}, "run_times": {"this_property": ["Our DFT code, r²SCAN+rVV10 single point with Bader charges (12 atoms, 288 k-points): 72 s on 4 vCPUs (Intel Xeon)."]}}